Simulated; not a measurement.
{"material": "amorphous Si₇₃Y₂₇ oxynitride with 12% N", "family": "silicate, aluminate and oxynitride glasses", "design": {"Al": 0, "Mg": 0, "Sr": 0, "La": 0, "Y": 27, "Sc": 0, "Ta": 0, "Ti": 0, "nitrogen": 12}, "nominal_atomic_percent": {"Si": 26.45, "Y": 9.79, "O": 56.11, "N": 7.65}, "method": "One small cell of this glass, which a learned potential quenched from the melt. r²SCAN in the DFT code relaxed the atoms without spin, in a cell whose volume the potential had set, and HSE06 was run on the result. A gap lies between a cell's highest filled and lowest empty levels at Γ, so tail and defect states count. The formation energy is from the elements' crystals and O₂ and N₂ molecules, with no correction. The quench is many orders of magnitude faster than any real melt's, and the glass has no hydrogen or pores, so a deposited film may be denser or lighter. This composition may crystallise, unmix or lose nitrogen when it is really melted.", "check_against_measurements": "None of these values has been checked against measurements.", "atoms_in_the_cell": {"N": 6, "O": 45, "Si": 21, "Y": 8}, "shows_crystalline_order": false, "formation_energy_ev_per_atom": -2.906, "r2scan_gap_ev": 4.66, "hse06_gap_ev": 5.65, "relaxation": {"converged": true, "steps": 8, "energy_change_ev": -0.114, "largest_force_left_ev_per_angstrom": 0.027}, "structure_from_the_learned_potential": {"cubic_cell_side_angstrom": 10.334, "positions_angstrom": {"N": [[4.61, 0.638, 5.05], [9.925, 9.25, 2.526], [4.98, 8.433, 10.189], [2.032, 10.293, 3.689], [0.945, 1.137, 1.365], [9.587, 0.212, 10.134]], "O": [[0.706, 2.562, 5.054], [5.199, 1.551, 7.48], [3.817, 3.151, 6.012], [2.481, 10.318, 6.496], [8.685, 4.839, 8.836], [6.468, 6.409, 8.861], [8.26, 7.841, 6.302], [9.767, 5.991, 1.436], [0.055, 9.304, 5.267], [1.626, 7.714, 3.533], [7.124, 4.658, 0.56], [4.867, 8.808, 2.68], [7.482, 1.155, 8.694], [5.098, 4.842, 4.549], [0.412, 7.591, 7.294], [2.389, 4.689, 4.442], [2.596, 8.546, 9.056], [7.521, 8.851, 9.187], [1.624, 1.204, 8.865], [0.562, 4.061, 2.79], [7.229, 10.3, 4.045], [0.946, 4.686, 8.385], [4.463, 3.562, 1.311], [3.721, 6.467, 2.759], [2.735, 8.468, 1.489], [3.616, 0.937, 1.442], [2.586, 2.477, 3.188], [7.271, 4.242, 3.308], [3.499, 5.769, 6.593], [8.619, 1.306, 2.131], [9.363, 6.572, 4.242], [5.192, 1.595, 9.945], [6.35, 3.668, 8.603], [7.023, 9.643, 1.491], [6.077, 1.667, 2.155], [5.444, 8.711, 7.517], [10.157, 2.977, 10.098], [6.544, 7.095, 1.502], [3.664, 8.555, 4.709], [6.388, 2.766, 5.477], [7.488, 5.225, 5.773], [2.808, 6.342, 0.014], [9.296, 9.913, 7.505], [6.893, 7.268, 4.209], [9.687, 2.634, 7.616]], "Si": [[2.295, 1.094, 2.397], [3.364, 8.036, 3.067], [3.683, 4.688, 5.453], [3.286, 7.907, 0.055], [0.536, 1.44, 10.042], [7.189, 0.57, 2.583], [5.808, 8.531, 1.384], [9.72, 8.549, 6.599], [3.165, 10.143, 5.015], [9.967, 3.836, 8.617], [6.115, 8.036, 8.84], [6.161, 2.074, 8.71], [4.815, 2.019, 1.184], [0.745, 9.103, 3.742], [4.982, 2.012, 5.883], [8.436, 10.179, 8.934], [6.636, 4.219, 4.807], [7.134, 4.958, 9.296], [8.065, 6.64, 5.166], [1.484, 3.395, 3.952], [9.803, 0.255, 1.543]], "Y": [[0.554, 1.21, 6.651], [5.484, 5.213, 2.16], [8.954, 3.951, 1.716], [5.921, 9.025, 5.188], [8.555, 7.453, 2.403], [2.044, 6.433, 8.05], [1.555, 5.96, 2.035], [3.588, 0.02, 8.433]]}}, "structure_relaxed_by_dft": {"cubic_cell_side_angstrom": 10.334, "positions_angstrom": {"N": [[4.619, 0.646, 5.027], [9.939, 9.244, 2.511], [5.0, 8.395, 10.224], [2.02, 10.321, 3.69], [0.908, 1.171, 1.373], [9.576, 0.233, 10.133]], "O": [[0.718, 2.591, 5.015], [5.203, 1.544, 7.461], [3.835, 3.147, 5.997], [2.464, 0.041, 6.483], [8.683, 4.865, 8.827], [6.458, 6.385, 8.885], [8.281, 7.824, 6.295], [9.763, 5.988, 1.401], [0.043, 9.313, 5.257], [1.638, 7.726, 3.539], [7.134, 4.618, 0.57], [4.875, 8.813, 2.699], [7.447, 1.105, 8.712], [5.127, 4.847, 4.572], [0.44, 7.615, 7.279], [2.411, 4.698, 4.474], [2.633, 8.577, 9.063], [7.547, 8.809, 9.206], [1.587, 1.249, 8.86], [0.62, 4.087, 2.758], [7.24, 10.318, 4.076], [0.935, 4.677, 8.353], [4.467, 3.535, 1.284], [3.728, 6.472, 2.76], [2.738, 8.459, 1.491], [3.564, 0.942, 1.406], [2.611, 2.495, 3.168], [7.285, 4.244, 3.317], [3.537, 5.764, 6.625], [8.588, 1.288, 2.128], [9.361, 6.566, 4.215], [5.162, 1.568, 9.922], [6.369, 3.644, 8.618], [7.057, 9.57, 1.554], [6.025, 1.595, 2.151], [5.456, 8.684, 7.546], [10.145, 3.012, 10.105], [6.541, 7.056, 1.538], [3.645, 8.573, 4.726], [6.409, 2.768, 5.465], [7.54, 5.215, 5.776], [2.781, 6.368, 10.31], [9.289, 9.904, 7.505], [6.889, 7.26, 4.224], [9.648, 2.633, 7.625]], "Si": [[2.268, 1.118, 2.394], [3.37, 8.042, 3.071], [3.707, 4.698, 5.476], [3.298, 7.918, 0.058], [0.507, 1.47, 10.047], [7.173, 0.544, 2.601], [5.815, 8.486, 1.415], [9.727, 8.546, 6.592], [3.17, 10.168, 5.007], [9.945, 3.851, 8.612], [6.117, 8.016, 8.868], [6.149, 2.055, 8.7], [4.792, 1.993, 1.166], [0.747, 9.113, 3.735], [5.001, 2.019, 5.863], [8.432, 10.155, 8.938], [6.665, 4.231, 4.82], [7.142, 4.942, 9.315], [8.075, 6.638, 5.151], [1.52, 3.426, 3.938], [9.786, 0.254, 1.543]], "Y": [[0.5, 1.251, 6.606], [5.483, 5.186, 2.181], [8.982, 3.968, 1.736], [5.931, 9.012, 5.195], [8.545, 7.46, 2.394], [2.043, 6.426, 8.043], [1.541, 5.988, 1.995], [3.515, 0.077, 8.437]]}}, "run_times": ["a learned potential's quench at 7 K/ps in LAMMPS, 4 melts to a run, 4 runs (400 atoms): 2,921 to 4,827 s each on 4 vCPUs (AMD EPYC, Intel Xeon).", "a learned potential's quench of 6 small cells in LAMMPS (80 atoms): 271 s on 4 vCPUs (AMD EPYC).", "r²SCAN relaxation, 6 runs (80 atoms): 25 to 80 s each on 16 vCPUs (AMD EPYC).", "r²SCAN single point, 6 runs (80 atoms): 7 to 16 s each on 16 vCPUs (AMD EPYC, Intel Xeon).", "HSE06 single point, 6 runs (80 atoms): 13 to 27 s each on 16 vCPUs (AMD EPYC, Intel Xeon)."]}